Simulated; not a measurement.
{"formula": "Ba3Ge4P6", "space_group": "P2_1/m", "property": "Bader charges", "method": {"name": "r²SCAN+rVV10, with Bader's analysis of the density", "program": "our DFT code", "known_error": "In our tests on over 100 crystals, our DFT code's and VASP's mean charges of an element differed by 0.01 e in the median, and by about 0.3 e at most, in perchlorates, where our DFT code's match a calculation with all the electrons."}, "notes": ["Sites are numbered by element in the order of the structure's list, and are given only where an element's atoms differ by 0.05 e or more.", "A Bader charge is not an oxidation state: in a salt it's usually smaller, and in an alloy it also counts how the atoms share the space.", "Our own script averages the atoms' charges, and gives any maximum of the density on a bond between two like atoms of a non-metal or metalloid to those atoms."], "caution": "The crystal's structure or ground state is in some doubt; see the notes after the results.", "values": {"mean_charges_e": {"Ba": 1.39, "Ge": 0.52, "P": -1.04}, "charges_of_unlike_sites_e": {"Ge1": 0.71, "Ge2": 0.7, "Ge3": 0.34, "P1": -1.09, "P2": -1.06, "P3": -1.03, "P4": -1.03}, "mean_basin_volumes_Å3": {"Ba": 26.9, "Ge": 17.8, "P": 29.2}}, "structure": {"cell": {"a": 7.689, "b": 7.358, "c": 11.734, "beta": 99.46}, "sites": [["Ba", "2e", 0.0029, 0.25, 0.0135], ["Ba", "2e", 0.4131, 0.25, 0.6491], ["Ba", "2e", 0.9072, 0.25, 0.6364], ["Ge", "2e", 0.3203, 0.25, 0.301], ["Ge", "2e", 0.8303, 0.25, 0.3018], ["Ge", "4f", 0.4763, 0.5745, 0.9063], ["P", "2e", 0.1068, 0.25, 0.4228], ["P", "2e", 0.6035, 0.25, 0.4187], ["P", "4f", 0.197, 0.007, 0.816], ["P", "4f", 0.2888, 0.5067, 0.1832]], "relaxed_in": "r²SCAN+rVV10", "starting_structure": "a guess, made by putting other elements into another crystal's structure, and relaxing or resizing it with learned potentials"}, "ground_state": {"method": "r²SCAN+rVV10", "program": "our DFT code", "energy_above_hull_meV_per_atom": 13, "magnetic_order": "none"}, "notes_on_the_results": {"notes": ["The remaining notes are on the crystal's structure and ground state.", "At its size, the gap in r²SCAN+rVV10 is typically 20 to 40% too narrow, by our tests, and can be under half the real one."]}, "run_times": {"this_property": ["Our DFT code, r²SCAN+rVV10 single point with Bader charges (26 atoms, 60 k-points): 28 s on 16 vCPUs (AMD EPYC)."]}}